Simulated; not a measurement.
{"series": "Core-level shifts of the host's atoms around a guest on a site of Si next to Ti on a site of Si in 4H-SiC", "what_changes": "the guest and the charge, and with them at times the shape or the kind of site", "about": "These values are gathered from the members' own records, and the series may have further members that aren't given here. A pair of members is compared in the methods that have both. The methods disagree on it if two put it in opposite orders, each by more than any stated margin, and it's otherwise too close to tell if one is within that margin. Signs are counted likewise. A percentage is null where the mean size is within the margin. Agreement between methods doesn't show that they're right.", "quantities": [{"quantity": "the C 1s shift of any C that is bonded to H, or else of the defect's own C, or else of the one whose bonds it changes most, or if our count of bonds finds none, of the one within 5.5 Å that has the largest initial-state shift, against its own site in the perfect crystal (or, if it's on none, the mean of the sites), in eV", "methods_and_checks": ["Each is a ΔSCF shift in VASP, with a whole core hole, on r²SCAN's structure in a cell of 160 sites, and is positive for a higher binding energy. A small v is a vacancy. This method missed its lab check: r²SCAN's shifts of hosts' atoms were a mean 56% off those measured for the same bonds at surfaces, at interfaces and in films, mostly too large at charged defects and too small at neutral ones, and its shifts of guests were 89% off. That of Si–H in silicon had the wrong sign, and no metal's line was checked."], "members": [{"member": "Al_Si–Ti_Si(-1)", "note": "The C is on or near a site of its own, 2.0 Å from the nearest part of the defect, and has 2 Si at 1.84 Å, 1 Ti at 1.97 Å and 1 Al at 1.98 Å. The site of Si that holds Al is of kind 2 of 2, which has 4 C at 1.89 to 1.90 Å in the perfect crystal. The site of Si that holds Ti is of kind 1 of 2, which has 4 C at 1.88 to 1.89 Å in the perfect crystal.", "r²SCAN": -1.38, "HSE06": -1.37, "PBEsol": -1.3}, {"member": "Be_Si–Ti_Si(-2)", "note": "The C is on or near a site of its own, 1.9 Å from the nearest part of the defect, and has 2 Si at 1.81 Å, 1 Be at 1.91 Å and 1 Ti at 1.93 Å. The site of Si that holds Be is of kind 2 of 2, which has 4 C at 1.89 to 1.90 Å in the perfect crystal. The site of Si that holds Ti is of kind 1 of 2, which has 4 C at 1.88 to 1.89 Å in the perfect crystal.", "r²SCAN": -2.11, "HSE06": -2.11, "PBEsol": -1.99}, {"member": "Ga_Si–Ti_Si(-1)", "note": "The C is on or near a site of its own, 2.0 Å from the nearest part of the defect, and has 2 Si at 1.83 Å, 1 Ti at 1.97 Å and 1 Ga at 2.01 Å. The site of Si that holds Ga is of kind 2 of 2, which has 4 C at 1.89 to 1.90 Å in the perfect crystal. The site of Si that holds Ti is of kind 1 of 2, which has 4 C at 1.88 to 1.89 Å in the perfect crystal.", "r²SCAN": -1.26, "HSE06": -1.26, "PBEsol": -1.17}, {"member": "Ge_Si–Ti_Si(0)", "note": "The C is on or near a site of its own, 2.0 Å from the nearest part of the defect, and has 2 Si at 1.86 Å, 1 Ge at 1.95 Å and 1 Ti at 2.01 Å. The site of Si that holds Ge is of kind 2 of 2, which has 4 C at 1.89 to 1.90 Å in the perfect crystal. The site of Si that holds Ti is of kind 1 of 2, which has 4 C at 1.88 to 1.89 Å in the perfect crystal.", "r²SCAN": -0.37, "HSE06": -0.36, "PBEsol": -0.34}, {"member": "Mg_Si–Ti_Si(-2)", "note": "The C is on or near a site of its own, 1.9 Å from the nearest part of the defect, and has 2 Si at 1.80 to 1.81 Å, 1 Ti at 1.91 Å and 1 Mg at 2.09 Å. The site of Si that holds Mg is of kind 1 of 2, which has 4 C at 1.88 to 1.89 Å in the perfect crystal. The site of Si that holds Ti is of kind 1 of 2, which has 4 C at 1.88 to 1.89 Å in the perfect crystal.", "r²SCAN": -2.2, "HSE06": -2.2, "PBEsol": -2.08}, {"member": "P_Si–Ti_Si(+1)", "note": "The C is on or near a site of its own, 1.8 Å from the nearest part of the defect, and has 1 P at 1.78 Å, 2 Si at 1.90 Å and 1 Ti at 2.05 Å. The site of Si that holds Ti is of kind 1 of 2, which has 4 C at 1.88 to 1.89 Å in the perfect crystal. The site of Si that holds P is of kind 1 of 2, which has 4 C at 1.88 to 1.89 Å in the perfect crystal.", "r²SCAN": 0.58, "HSE06": 0.6, "PBEsol": 0.56}, {"member": "Sc_Si–Ti_Si(-1)", "note": "The C is on or near a site of its own, 1.9 Å from the nearest part of the defect, and has 2 Si at 1.81 to 1.82 Å, 1 Ti at 1.92 Å and 1 Sc at 2.10 Å. The site of Si that holds Sc is of kind 1 of 2, which has 4 C at 1.88 to 1.89 Å in the perfect crystal. The site of Si that holds Ti is of kind 1 of 2, which has 4 C at 1.88 to 1.89 Å in the perfect crystal.", "r²SCAN": -1.59, "HSE06": -1.6, "PBEsol": -1.49}], "agreement": {"margin": 0.1, "all methods": {"on_each_member's_sign": {"agree": 7, "disagree": 0}, "on_each_pair's_order": {"agree": 20, "disagree": 0, "too_close_to_tell": 1}}, "HSE06 against r²SCAN": {"on_each_member's_sign": {"agree": 7, "disagree": 0}, "on_each_pair's_order": {"agree": 20, "disagree": 0, "too_close_to_tell": 1}, "mean_difference": 0.00429, "mean_absolute_difference_as_percent_of_the_mean_size": 0.5, "mean_absolute_difference_in_changes_between_members_as_percent_of_their_mean_size": 1.0}, "PBEsol against r²SCAN": {"on_each_member's_sign": {"agree": 7, "disagree": 0}, "on_each_pair's_order": {"agree": 20, "disagree": 0, "too_close_to_tell": 1}, "mean_difference": 0.0743, "mean_absolute_difference_as_percent_of_the_mean_size": 5.9, "mean_absolute_difference_in_changes_between_members_as_percent_of_their_mean_size": 5.1}}}]}